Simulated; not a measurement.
{"material": "amorphous Si₄₄Ta₄₀La₁₆ oxynitride with 9% N", "family": "silicate, aluminate and oxynitride glasses", "design": {"Al": 0, "Mg": 0, "Sr": 0, "La": 16, "Y": 0, "Sc": 0, "Ta": 40, "Ti": 0, "nitrogen": 9}, "nominal_atomic_percent": {"Si": 14.53, "Ta": 13.21, "La": 5.28, "O": 60.95, "N": 6.03}, "method": "One small cell of this glass, which a learned potential quenched from the melt. r²SCAN in the DFT code relaxed the atoms without spin, in a cell whose volume the potential had set, and HSE06 was run on the result. A gap lies between a cell's highest filled and lowest empty levels at Γ, so tail and defect states count. The formation energy is from the elements' crystals and O₂ and N₂ molecules, with no correction. The quench is many orders of magnitude faster than any real melt's, and the glass has no hydrogen or pores, so a deposited film may be denser or lighter. This composition may crystallise, unmix or lose nitrogen when it is really melted.", "check_against_measurements": "None of these values has been checked against measurements.", "atoms_in_the_cell": {"La": 5, "N": 5, "O": 49, "Si": 12, "Ta": 10}, "shows_crystalline_order": false, "formation_energy_ev_per_atom": -2.877, "r2scan_gap_ev": 3.66, "hse06_gap_ev": 4.6, "relaxation": {"converged": true, "steps": 14, "energy_change_ev": -0.322, "largest_force_left_ev_per_angstrom": 0.034}, "structure_from_the_learned_potential": {"cubic_cell_side_angstrom": 10.666, "positions_angstrom": {"La": [[0.174, 2.964, 9.573], [5.895, 7.23, 0.029], [0.99, 1.7, 5.799], [4.107, 7.649, 6.738], [9.479, 9.009, 3.931]], "N": [[2.221, 3.342, 8.127], [5.412, 9.891, 6.625], [4.738, 0.67, 9.298], [8.27, 3.313, 8.663], [5.325, 6.344, 2.453]], "O": [[5.799, 0.405, 1.258], [7.084, 5.349, 10.31], [5.336, 8.263, 8.712], [0.586, 2.812, 1.348], [4.042, 9.387, 0.463], [0.195, 5.093, 2.785], [9.814, 9.654, 10.006], [9.197, 1.402, 5.381], [7.073, 1.611, 3.201], [8.357, 1.567, 0.081], [8.855, 3.77, 6.137], [7.992, 7.038, 3.709], [5.928, 3.001, 0.71], [5.126, 3.292, 7.291], [10.256, 1.641, 7.745], [9.109, 4.057, 0.925], [1.435, 1.474, 3.537], [0.46, 7.5, 3.793], [5.711, 7.891, 4.971], [10.6, 7.749, 6.812], [0.606, 5.469, 5.501], [5.568, 10.204, 3.823], [9.484, 2.995, 3.328], [2.641, 7.484, 1.724], [7.069, 5.333, 7.367], [1.838, 6.17, 7.781], [7.112, 9.425, 10.213], [4.513, 5.624, 8.128], [3.566, 1.482, 0.935], [0.245, 10.112, 5.569], [3.799, 5.92, 0.03], [2.085, 10.0, 1.978], [3.921, 3.397, 9.882], [1.271, 4.921, 10.218], [7.044, 4.374, 4.014], [3.634, 3.884, 1.87], [10.049, 0.067, 1.833], [9.865, 5.439, 7.807], [6.902, 2.114, 5.995], [0.971, 9.876, 8.067], [2.519, 5.704, 3.691], [5.198, 5.493, 5.621], [3.111, 1.167, 6.715], [7.72, 9.863, 2.21], [2.33, 8.665, 6.142], [1.09, 0.717, 10.34], [1.599, 8.77, 10.335], [7.756, 9.625, 5.231], [7.688, 0.274, 8.11]], "Si": [[0.707, 9.944, 9.641], [8.501, 4.565, 7.5], [0.881, 9.097, 6.625], [4.516, 0.291, 0.285], [0.928, 5.995, 3.95], [10.19, 3.799, 2.143], [6.176, 9.471, 5.184], [5.516, 4.857, 7.077], [0.415, 6.196, 6.961], [2.553, 8.863, 0.961], [4.293, 2.978, 0.733], [6.497, 0.196, 2.701]], "Ta": [[6.39, 6.225, 4.048], [3.801, 2.174, 8.059], [7.927, 2.755, 4.467], [2.751, 5.0, 9.147], [1.048, 0.927, 1.853], [7.569, 3.594, 10.542], [8.426, 1.719, 7.152], [8.479, 10.44, 0.442], [5.978, 10.044, 8.394], [3.552, 5.825, 2.055]]}}, "structure_relaxed_by_dft": {"cubic_cell_side_angstrom": 10.666, "positions_angstrom": {"La": [[0.195, 2.939, 9.571], [5.812, 7.164, 10.529], [1.035, 1.566, 5.882], [4.079, 7.642, 6.688], [9.474, 9.039, 3.924]], "N": [[2.27, 3.306, 8.181], [5.403, 9.909, 6.555], [4.769, 0.711, 9.221], [8.253, 3.278, 8.661], [5.359, 6.339, 2.398]], "O": [[5.908, 0.388, 1.149], [7.085, 5.282, 10.252], [5.186, 8.349, 8.694], [0.586, 2.799, 1.353], [4.023, 9.486, 0.433], [0.263, 5.076, 2.771], [9.779, 9.598, 10.099], [9.244, 1.471, 5.357], [7.102, 1.538, 3.168], [8.326, 1.511, 0.056], [8.772, 3.752, 6.138], [7.964, 6.986, 3.772], [6.01, 3.01, 0.752], [5.23, 3.387, 7.343], [10.27, 1.651, 7.743], [9.181, 4.089, 0.849], [1.224, 1.465, 3.602], [0.429, 7.484, 3.797], [5.637, 7.907, 4.863], [10.555, 7.658, 6.907], [0.62, 5.458, 5.5], [5.463, 10.209, 3.713], [9.402, 3.054, 3.274], [2.781, 7.604, 1.828], [7.143, 5.423, 7.426], [1.872, 6.108, 7.771], [7.087, 9.394, 10.098], [4.603, 5.728, 8.219], [3.686, 1.545, 0.903], [0.124, 10.027, 5.692], [3.743, 5.978, 0.072], [2.098, 10.104, 2.022], [4.037, 3.494, 9.891], [1.323, 4.887, 10.226], [6.985, 4.346, 4.059], [3.702, 3.937, 1.872], [9.981, 0.043, 1.901], [9.933, 5.313, 7.831], [6.904, 2.018, 5.953], [0.922, 9.819, 8.156], [2.547, 5.762, 3.716], [5.255, 5.563, 5.699], [3.24, 1.249, 6.672], [7.683, 9.767, 2.169], [2.244, 8.625, 6.217], [1.031, 0.707, 10.381], [1.576, 8.77, 10.449], [7.665, 9.657, 5.074], [7.71, 0.222, 8.0]], "Si": [[0.67, 9.914, 9.733], [8.511, 4.548, 7.507], [0.8, 9.015, 6.727], [4.573, 0.345, 0.222], [0.937, 6.003, 3.958], [10.203, 3.807, 2.131], [6.094, 9.483, 5.068], [5.581, 4.96, 7.161], [0.435, 6.13, 6.979], [2.588, 8.945, 1.032], [4.376, 3.044, 0.739], [6.491, 0.149, 2.649]], "Ta": [[6.376, 6.213, 4.049], [3.883, 2.232, 8.031], [7.876, 2.721, 4.448], [2.778, 4.996, 9.169], [0.936, 0.926, 1.907], [7.614, 3.576, 10.537], [8.447, 1.698, 7.119], [8.368, 10.384, 0.408], [5.958, 10.046, 8.309], [3.573, 5.865, 2.077]]}}, "run_times": ["a learned potential's quench at 7 K/ps in LAMMPS, 4 melts to a run, 4 runs (400 atoms): 3,141 to 3,198 s each on 4 vCPUs (AMD EPYC).", "a learned potential's quench of 6 small cells in LAMMPS (82 atoms): 239 s on 4 vCPUs (AMD EPYC).", "r²SCAN relaxation, 6 runs (81 to 82 atoms): 103 to 254 s each on 16 vCPUs (Intel Xeon).", "r²SCAN single point, 6 runs (81 to 82 atoms): 5 to 16 s each on 16 vCPUs (AMD EPYC, Intel Xeon).", "HSE06 single point, 6 runs (81 to 82 atoms): 23 to 39 s each on 16 vCPUs (Intel Xeon)."]}